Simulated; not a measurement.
{"property": "nucleation of a metal on a surface: a small cluster, flat against heaped", "metal": "Zn", "atoms": 2, "substrate": "hydroxylated monoclinic HfO₂(-111), with 2.3 terminal OH and 2.3 bridging OH per nm²", "series": ["Zn clusters on hydroxylated monoclinic HfO₂(-111), with 2.3 terminal OH and 2.3 bridging OH per nm², by the number of atoms", "Clusters of 2 atoms on hydroxylated monoclinic HfO₂(-111), with 2.3 terminal OH and 2.3 bridging OH per nm², by the metal", "Clusters of 2 Zn atoms, by the substrate"], "slab": "The slab was cut from the bulk crystal, with 3 trilayers, of which the lowest is held. Water was split on it, at places that were sought with the learned potential PET-MAD and ranked in r²SCAN+rVV10. Its back has the same ending, which is held too. Its cell has 126 atoms. A terminal OH can lean over to bridge two Hf at almost no change of energy, so an adsorbate can move it. On the like face of ZrO₂ every OH is bridging.", "method": "Plane-wave PAW DFT, with a dipole correction, a 2×2 k-mesh and 0.03 eV of Gaussian smearing, from which the energies are extrapolated to none. r²SCAN+rVV10 (cutoff 570 eV) chose the structures. PBEsol (510 eV) and rev-vdW-DF2 (510 eV) relaxed those again wherever they give a value, with no wider search. All are on r²SCAN+rVV10's lattice. HSE06+D3(BJ) (510 eV) gives single points on r²SCAN+rVV10's structures. In the DFT code each final energy had a search for lower electronic states with collinear spins, which doesn't try every magnetic order. There is no spin–orbit, zero-point or thermal term, and no vibrations were calculated. The free atom is in each method's lowest state, which needn't be the real atom's.", "search": "The learned potentials PET-MAD-S v1.6.0 and PET-OMat-S v1.0.0 (with D3) and a third one relaxed 350 random, grown and altered starts, and any that split or came within 4.3 Å of its periodic image was dropped. r²SCAN+rVV10 at 450 eV on a 1×1 k-mesh shifted off Γ began to relax 16 of their low structures, and went on with 9, of which 4 had the full settings. A potential also chose some of the relaxations' steps, but every structure here ends on DFT's own forces (at most 0.06 eV/Å, or 0.08 in the other relaxed methods).", "definitions": "A cluster is heaped if an atom sits on top of others, or stands over 1.2 Å above one and clearly further from the slab, so an upright one counts. Any other is called flat, and can be tilted, puckered or even three-dimensional. Either may be a saddle. One under which a bond of the slab has parted counts apart, as reacted. Reactions, alloying and defects weren't searched for. But for their difference, the energies are of the lower of flat and heaped, and a positive binding is a gain.", "known_errors": "This method missed our own marks against measurements. In r²SCAN+rVV10, dimers' binding on metals had a median error of 47% (0.09 eV; always guessing the measured median gives 34%), too strong in 6 of 14, with the right sign in 10 of 11 changes over 0.1 eV. Lone atoms' binding, nearly all on metals, had a median error of 26% (0.53 eV; always guessing the measured median gives 15%), too strong in 21 of 26, with the right sign in 48 of 62 changes over 0.1 eV. Whether the flat cluster of six is the lower gave the observed wetting in 50 of 59 pairs, and wrongly said 'wets' in 9 and 'does not wet' in 0, while guessing that metals alone are wetted gets 50. No nitride, silica or passivated face was among these. A search of twice the effort from another seed, on 25 random pairs of this sort, ended over 0.1 eV lower for 8 of 129 structures and as much higher for 1 (by at most 1.2 eV, or 11% of that one's binding against free atoms). It found 6 forms that the first hadn't, and missed 3. With a denser mesh (and a metal one layer thicker) or a wider sheet, the binding per atom of 12 clusters of four against free atoms moved by at most 0.09 eV (2%). Heaped less flat moved by at most 0.11 eV (10% of its mean size), but for one case whose new search missed the lowest heap, by 2.0 eV.", "energies_eV": {"heaped less flat, for the whole cluster (positive if flat is lower)": {"r²SCAN+rVV10": 0.49, "PBEsol": 0.3, "HSE06+D3(BJ)": 0.29}, "binding per atom, against lone adatoms": {"r²SCAN+rVV10": 0.05, "PBEsol": 0.06, "rev-vdW-DF2": 0.0, "HSE06+D3(BJ)": 0.02}, "binding of the last atom, against a lone adatom": {"r²SCAN+rVV10": 0.09, "PBEsol": 0.13, "rev-vdW-DF2": 0.01, "HSE06+D3(BJ)": 0.03}, "energy per atom over the bulk metal": {"r²SCAN+rVV10": 1.16, "PBEsol": 1.2, "rev-vdW-DF2": 0.81}, "binding per atom, against free atoms": {"r²SCAN+rVV10": 0.52, "PBEsol": 0.38, "rev-vdW-DF2": 0.29, "HSE06+D3(BJ)": 0.43}}, "agreement_on_the_sign": {"heaped less flat, for the whole cluster (positive if flat is lower)": "all 3 methods agree", "binding per atom, against lone adatoms": "too close to tell, as a value is within 0.04 eV of zero"}, "changes_of_form": ["In rev-vdW-DF2 the heaped cluster became flat.", "Of the heaped structures that r²SCAN+rVV10 followed, 4 became flat. So the one that is given may be barely stable, or a saddle."], "structures_in_r²SCAN+rVV10": {"surface_cell_ang": [[11.87, 0.0], [-4.94, 11.03]], "flat": {"shape": "a line", "raised_atoms": 0, "distances_between_neighbours_ang": [2.65], "each_atom's_nearest_in_the_slab_ang": ["O 2.13", "O 2.58"], "heights_over_the_clean_slab's_highest_atom_but_H_ang": [0.88, 1.13], "largest_move_of_a_slab_atom_but_H_ang": 0.29, "bader_charge_e": 0.16, "atoms'_Hirshfeld_moments_muB": [0.0, 0.0], "moment_of_the_cell_muB": 0.0, "highest_filled_and_lowest_empty_level_on_the_mesh_from_the_vacuum_eV": [-4.78, -2.49], "binding_within_the_cluster_lifted_off_and_frozen_eV": 0.04, "binding_of_that_frozen_cluster_to_the_slab_eV": 1.01, "distance_to_its_periodic_image_ang": 10.2, "atoms_from_its_middle_ang": ["Zn 0.92 0.94 -0.12", "Zn -0.92 -0.94 0.12"], "nearest_slab_atoms_ang": ["O 2.64 -0.06 -0.90", "O -1.50 0.02 -2.20", "H 3.47 -0.08 -0.42", "Hf -0.39 -1.89 -2.65", "O 0.89 -0.27 -2.86", "O 1.80 2.12 -2.79", "Hf -0.24 1.58 -2.86", "H 1.84 -2.01 -1.14", "O 1.35 -2.69 -1.64"]}, "heaped": {"shape": "a line", "raised_atoms": 1, "distances_between_neighbours_ang": [2.74], "each_atom's_nearest_in_the_slab_ang": ["O 2.93, Hf 3.02, H 3.10, O 3.31, H 3.36", "O 4.95"], "heights_over_the_clean_slab's_highest_atom_but_H_ang": [1.25, 3.75], "largest_move_of_a_slab_atom_but_H_ang": 0.05, "bader_charge_e": 0.12, "atoms'_Hirshfeld_moments_muB": [0.0, 0.0], "moment_of_the_cell_muB": 0.0, "highest_filled_and_lowest_empty_level_on_the_mesh_from_the_vacuum_eV": [-5.38, -2.47], "binding_within_the_cluster_lifted_off_and_frozen_eV": 0.06, "binding_of_that_frozen_cluster_to_the_slab_eV": 0.49, "distance_to_its_periodic_image_ang": 11.4, "atoms_from_its_middle_ang": ["Zn 0.00 -0.56 -1.25", "Zn 0.00 0.56 1.25"], "nearest_slab_atoms_ang": ["O -0.32 1.07 -3.66", "Hf 0.77 -0.85 -4.15", "H -1.70 -3.05 -1.98", "O 2.50 -1.63 -3.14", "H 3.00 -0.88 -2.73"]}}, "states_in_HSE06+D3(BJ)": {"flat": {"moment_of_the_cell_muB": 0.0, "highest_filled_and_lowest_empty_level_on_the_mesh_from_the_vacuum_eV": [-4.82, -2.15]}, "heaped": {"moment_of_the_cell_muB": 0.0, "highest_filled_and_lowest_empty_level_on_the_mesh_from_the_vacuum_eV": [-5.43, -2.18]}, "clean slab": {"band_edges_from_the_vacuum_on_a_2x2_mesh_through_Gamma_eV": [-7.74, -1.76]}, "D3's_part_of_heaped_less_flat_which_can_jump_with_coordination_eV": 0.22}, "lone_adatom": {"binding_against_the_free_atom_eV": {"r²SCAN+rVV10": 0.47, "PBEsol": 0.32, "rev-vdW-DF2": 0.29, "HSE06+D3(BJ)": 0.42}, "in_r²SCAN+rVV10": {"each_atom's_nearest_in_the_slab_ang": ["O 2.28"], "heights_over_the_clean_slab's_highest_atom_but_H_ang": [0.89], "largest_move_of_a_slab_atom_but_H_ang": 0.2, "bader_charge_e": 0.09, "atoms'_Hirshfeld_moments_muB": [0.0], "moment_of_the_cell_muB": 0.0, "highest_filled_and_lowest_empty_level_on_the_mesh_from_the_vacuum_eV": [-5.34, -2.2]}}, "free_atom's_unpaired_electrons": {"r²SCAN+rVV10": 0.0, "PBEsol": 0.0, "rev-vdW-DF2": 0.0, "HSE06+D3(BJ)": 0.0}, "bulk_metal_cohesive_energy_eV": {"r²SCAN+rVV10": 1.69, "PBEsol": 1.58, "rev-vdW-DF2": 1.1}, "clean_slab_in_r²SCAN+rVV10": {"band_edges_from_the_vacuum_on_a_2x2_mesh_through_Gamma_eV": [-7.01, -2.15]}, "run_times": ["relaxations with a learned potential, and not DFT, 5 runs (127 to 128 atoms): 1 to 15 s each on one shared H100.", "search for a cluster's structures on the learned potential PET-MAD-S v1.6.0, 2 runs (127 to 128 atoms): 212 to 995 s each on 8 vCPUs (AMD EPYC, Intel Xeon).", "search for a cluster's structures on the learned potential PET-OMat-S v1.0.0, 2 runs (127 to 128 atoms): 190 to 596 s each on 8 vCPUs (AMD EPYC, Intel Xeon).", "r²SCAN+rVV10 points of a first look at a cluster, in the DFT code, 4 runs (127 to 128 atoms): 11 to 19 s each on one H100.", "r²SCAN+rVV10 points of a first look at a cluster (first steps chosen on PET-MAD-S v1.6.0, corrected to them), in the DFT code, 10 runs (127 to 128 atoms): 20 to 45 s each on one H100.", "r²SCAN+rVV10 points of a first look at a cluster (first steps chosen on PET-OMat-S v1.0.0, corrected to them), in the DFT code, 9 runs (127 to 128 atoms): 18 to 34 s each on one H100.", "r²SCAN+rVV10 points that relax a cluster (first steps chosen on PET-OMat-S v1.0.0, corrected to them), in the DFT code, 6 runs (127 to 128 atoms): 18 to 50 s each on one H100.", "r²SCAN+rVV10 points that relax a cluster, in the DFT code, 2 runs (127 to 128 atoms): 9 to 16 s each on one H100.", "r²SCAN+rVV10 points that relax a cluster (first steps chosen on PET-MAD-S v1.6.0, corrected to them), in the DFT code, 4 runs (127 to 128 atoms): 21 to 53 s each on one H100.", "r²SCAN+rVV10 points that relax a cluster, with the search for lower states (first steps chosen on PET-OMat-S v1.0.0, corrected to them), in the DFT code, 3 runs (127 to 128 atoms): 53 to 71 s each on one H100.", "r²SCAN+rVV10 points that relax a cluster, with the search for lower states, in the DFT code, 2 runs (127 to 128 atoms): 45 to 53 s each on one H100.", "r²SCAN+rVV10 points that relax a cluster, with the search for lower states (first steps chosen on PET-MAD-S v1.6.0, corrected to them), in the DFT code (128 atoms): 102 s on one H100.", "PBEsol points that relax a cluster, with the search for lower states (first steps chosen on PET-OMat-S v1.0.0, corrected to them), in the DFT code, 3 runs (127 to 128 atoms): 28 to 36 s each on one H100.", "rev-vdW-DF2 points that relax a cluster, with the search for lower states (first steps chosen on PET-OMat-S v1.0.0, corrected to them), in the DFT code, 3 runs (127 to 128 atoms): 32 to 74 s each on one H100.", "HSE06+D3(BJ) single point of a cluster on its slab, with the search for lower states, in the DFT code, 3 runs (127 to 128 atoms): 98 to 101 s each on one H100.", "r²SCAN+rVV10 single points of a cluster lifted off its slab, with the search for lower states, in the DFT code, 2 runs (2 atoms): 9 s each on one H100.", "r²SCAN+rVV10 relaxation of a clean slab (126 atoms): 1,119 s on 16 vCPUs (Intel Xeon).", "test of whether clusters break a slab's bonds, on the learned potential PET-MAD-S v1.6.0 (130 atoms): 241 s on 4 vCPUs (AMD EPYC).", "test of whether clusters break a slab's bonds, on the learned potential PET-OMat-S v1.0.0 (130 atoms): 198 s on 4 vCPUs (AMD EPYC).", "drawing of a cluster's random starts, 14 runs (127 to 132 atoms): 2 to 4 s each on 4 vCPUs (AMD EPYC).", "PBEsol relaxation of a clean slab, 2 runs (126 atoms): 166 to 484 s each on 16 vCPUs (Intel Xeon).", "rev-vdW-DF2 relaxation of a clean slab, 2 runs (126 atoms): 266 to 363 s each on 16 vCPUs (Intel Xeon).", "r²SCAN+rVV10 single point of a clean slab, with the search for lower states, in the DFT code (126 atoms): 700 s on 16 vCPUs (Intel Xeon).", "r²SCAN+rVV10 states of a free atom in the DFT code (1 atoms): 24 s on 8 vCPUs (AMD EPYC).", "r²SCAN+rVV10 relaxation of a bulk metal in the DFT code (2 atoms): 16 s on 8 vCPUs (AMD EPYC).", "r²SCAN+rVV10 single point of a clean slab, for its band edges, in the DFT code (126 atoms): 10 s on one H200.", "PBEsol single point of a clean slab, with the search for lower states, in the DFT code (126 atoms): 386 s on 16 vCPUs (Intel Xeon).", "PBEsol states of a free atom in the DFT code (1 atoms): 13 s on 8 vCPUs (AMD EPYC).", "PBEsol relaxation of a bulk metal in the DFT code (2 atoms): 9 s on 8 vCPUs (AMD EPYC).", "rev-vdW-DF2 single point of a clean slab, with the search for lower states, in the DFT code (126 atoms): 333 s on 16 vCPUs (Intel Xeon).", "rev-vdW-DF2 states of a free atom in the DFT code (1 atoms): 20 s on 8 vCPUs (AMD EPYC).", "rev-vdW-DF2 relaxation of a bulk metal in the DFT code (2 atoms): 12 s on 8 vCPUs (AMD EPYC).", "HSE06+D3(BJ) single point of a clean slab, with the search for lower states, in the DFT code (126 atoms): 95 s on one H200.", "HSE06+D3(BJ) states of a free atom in the DFT code (1 atoms): 50 s on 8 vCPUs (AMD EPYC).", "HSE06+D3(BJ) single point of a clean slab, for its band edges, in the DFT code (126 atoms): 20 s on one H200."]}